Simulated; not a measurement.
{"material": "P6₃/mmc AuSn(10-10) on I4/mmm Sr₃Ti₂O₇(001)", "family": "metals on semiconductors and insulators", "design": {"substrate": "Sr3Ti2O7", "film": "AuSn", "fit": 1}, "method": "One abrupt interface between two stoichiometric slabs in vacuum, at 0 K, with the film strained to the substrate. Each crystal was relaxed beforehand in r²SCAN+rVV10 in VASP. The learned potential PET-MAD ranked its faces and endings, and with D3 chose the arrangement, and but for a ferromagnet set the film's thinning and inner displacements and each slab's far face, which DFT holds as they are. r²SCAN+rVV10 in our DFT code (PAW, 480 eV, dipole correction) relaxed up to 6 Å on each side of the interface, and the same atoms of each slab alone, for up to three pairs of endings. The values are those of the pair with the highest work of separation less what its two cuts cost in the potential. Band edges are those of the unstrained bulk crystals in HSE06, plus any spin–orbit shift from r²SCAN in VASP, lined up by the atoms' potentials in each slab's middle, and followed to the interface along any field there.", "check_against_measurements": {"summary": "The barriers were compared with published measurements on 249 pairs, whatever face was measured and with a pair's two barriers related by its measured gap, and were 0.45 eV off for electrons and 0.53 for holes (root mean square), with the largest misses on wide gaps. Their differences between two substrates under one metal beat predicting none, though for electrons only narrowly without the gaps of over 5 eV, but those between two metals on one substrate didn't: they were 0.44 eV off against 0.38, though 70% of those measured at 0.2 eV or more had the right sign. The works were compared with those of 62 pairs, mostly from liquid drops on ceramics or glass and then raised by 28% (the median by which the solid metals' calculated surface energies exceed their liquids' measured surface tensions), and were 0.76 J/m² too high on average, most of all on nitrides, SiC and diamond, and their differences were worse than predicting none (1.04 against 0.54 J/m²). The dipole is unchecked. Where two metals' barriers were calculated to differ by 0.65 eV or more, the measured difference was typically a third of that, so a ranking of metals is the calculation's, and may not hold in real contacts. The 25 electron barriers that were calculated at 0.6 eV or less, with 1.5 eV or more for holes, were 0.5 eV too low on average. About a fifth of the library was added after this comparison: most of its magnets, ordered alloys and semimetals, every crystal of over 24 atoms, and those with Pr, Nd or a noble gas. Eleven electron barriers with those metals, seven of them Cr's, were then 0.77 eV off, or 0.43 without Cr on BN, which was 2.2 eV too low. Three more were stopped unfinished.", "properties": {"electron barrier": {"bar": "missed, with an error in a change of substrate of 0.63 eV, against a bar of 0.40 and 1.31 for predicting no change", "least_change_taken_as_resolved": "0.65 eV"}, "hole barrier": {"bar": "missed, with an error in a change of substrate of 0.80 eV, against a bar of 0.40 and 1.71 for predicting no change", "least_change_taken_as_resolved": "0.8 eV"}}, "failed": {"a barrier's change between two metals on one substrate": "an error of 0.44 eV, against a bar of 0.40 and 0.38 for predicting no change", "work of separation": "an error in a change of 1.04 J/m², against a bar of 0.45 and 0.54 for predicting no change"}}, "known_limit": "Against measurements of liquid metals on crystals with a gap, this method's works of separation did worse than predicting no change. They are those of ideal, clean faces, and can be many times the measured ones, above all on diamond, SiC and nitrides. Our DFT code often warns that a k-mesh, which is shifted off Γ, lacks the crystal's symmetry. For 107 bulk crystals with that warning, the HSE06 gaps were within 0.1 eV of VASP's. Its effect on the slabs is untested.", "warnings": ["Nothing tests whether the two crystals would react, or whether this interface could be grown. Other faces, endings or oxygen contents can give very different values."], "caution": "Some of these results are doubtful; see the notes after them.", "substrate": {"formula": "Sr3Ti2O7", "space_group": "I4/mmm", "lattice_lengths_A": [3.896, 3.896, 20.329], "face": "(001)", "cells_in_the_ending": 1, "outer_planes_before_relaxing": "SrO, TiO₂ at 2.0 Å", "hse06_gap_eV": 3.45, "spin_orbit_coupling_included": true, "bare_ionisation_energy_eV": 4.75, "bare_electron_affinity_eV": 1.3}, "film": {"formula": "AuSn", "space_group": "P6_3/mmc", "lattice_lengths_A": [4.334, 4.334, 5.586], "face": "(10-10)", "cells_in_the_ending": 1, "outer_planes_before_relaxing": "Sn, Au₂ at 1.3 Å, Sn at 2.5 Å", "bare_work_function_eV": 4.28}, "fit": "4 cells of AuSn(10-10) on 6 of Sr₃Ti₂O₇(001), with [0001] along [1-10], in 91.1 Å² and 208 atoms; the film is strained by −1.4% and −4.7% in the plane and +4.3% along its normal", "values": {"electron_barrier_eV": 0.34, "hole_barrier_eV": 3.11, "work_of_separation_J_per_m2": 0.75, "shortest_distance_across_A": 2.1, "interface_dipole_eV": 2.64}, "standard_errors": {"electron_barrier_eV": 0.2, "hole_barrier_eV": 0.2}, "definitions": {"electron_barrier_eV": "The substrate's conduction edge less the Fermi level.", "hole_barrier_eV": "The Fermi level less the substrate's valence edge.", "work_of_separation_J_per_m2": "The energy to part the interface into two relaxed slabs, with the film still strained.", "shortest_distance_across_A": "The shortest distance between an atom of the substrate and one of the film.", "interface_dipole_eV": "How far joining raises the film's levels against the substrate's, from where a common vacuum level puts them.", "standard_errors": "Rough allowances for tied endings, a field in a slab or charge in r²SCAN's bands. They aren't statistical, and leave out the method's own error."}, "search": ["the learned potential PET-MAD, with D3's dispersion, relaxed 32 placings, and has a work of separation of 0.91 J/m² for this one", "Sr₃Ti₂O₇ ends, before relaxing and in one cell of its face, in SrO, TiO₂ at 2.0 Å", "AuSn ends, before relaxing and in one cell of its face, in Sn, Au₂ at 1.3 Å, Sn at 2.5 Å"], "other_endings": [], "bonding": "shortest distance across 2.10 Å (Sn–O, the film's atom first); contacts within 1.17 times their covalent radii and 0.7 Å of both atoms' shortest: Sn–O 3.3 per nm² at 2.10–2.23 Å, Au–Sr 4.4 per nm² at 3.09–3.74 Å, Sn–Sr 1.1 per nm² at 3.28 Å", "structure": {"cell_A": [[3.896, 3.896, 0.0], [-11.688, 11.688, 0.0], [0.0, 0.0, 48.0]], "symbols": "O Sr Ti O O Sr O O O Ti Sr O O Sr Ti O O Sr O O O Ti Sr O O Sr Ti O O Sr O O O Ti Sr O O Sr Ti O O Sr O O O Ti Sr O O Sr Ti O O Sr O O O Ti Sr O O Sr Ti O O Sr O O O Ti Sr O O Sr Ti O O Sr O O O Ti Sr O O Sr Ti O O Sr O O O Ti Sr O O Sr Ti O O Sr O O O Ti Sr O O Sr Ti O O Sr O O O Ti Sr O O Sr Ti O O Sr O O O Ti Sr O O Sr Ti O O Sr O O O Ti Sr O Sn Au Au Sn Sn Au Au Sn Sn Au Au Sn Sn Au Au Sn Sn Au Au Sn Sn Au Au Sn Sn Au Au Sn Sn Au Au Sn Sn Au Au Sn Sn Au Au Sn Sn Au Au Sn Sn Au Au Sn Sn Au Au Sn Sn Au Au Sn Sn Au Au Sn Sn Au Au Sn", "substrate_atoms": 144, "positions_from_the_learned_potential_A": [[-3.9, 11.68, 6.81], [-5.84, 9.74, 7.01], [-7.79, 7.79, 8.72], [-3.9, 9.74, 8.76], [-5.85, 11.69, 8.76], [-5.84, 9.74, 10.74], [-3.9, 11.69, 10.73], [-7.79, 9.74, 12.67], [-5.84, 7.79, 12.67], [-7.79, 7.79, 12.7], [-5.84, 9.74, 14.47], [-7.79, 7.79, 14.65], [-5.84, 9.74, 16.94], [-7.79, 7.79, 17.13], [-5.84, 9.74, 18.9], [-5.84, 11.69, 18.93], [-3.9, 9.74, 18.93], [-7.82, 7.83, 20.88], [-5.82, 9.72, 20.9], [-5.84, 7.81, 22.89], [-7.78, 9.75, 22.81], [-5.87, 9.78, 22.81], [-7.85, 7.89, 24.69], [-5.95, 9.84, 24.91], [-7.8, 11.68, 6.81], [-9.73, 9.74, 7.01], [-7.79, 11.69, 8.72], [-7.79, 9.74, 8.76], [-9.74, 11.69, 8.76], [-9.74, 9.74, 10.74], [-7.79, 11.69, 10.73], [-7.79, 13.64, 12.67], [-5.84, 11.69, 12.67], [-7.79, 11.69, 12.7], [-9.74, 9.74, 14.47], [-7.79, 11.69, 14.65], [-5.84, 13.64, 16.94], [-7.79, 11.69, 17.13], [-9.74, 9.74, 18.9], [-9.74, 11.69, 18.93], [-7.79, 9.74, 18.93], [-7.79, 11.69, 20.84], [-9.73, 9.74, 20.85], [-5.84, 11.69, 22.8], [-7.8, 13.65, 22.79], [-9.75, 9.77, 22.86], [-7.84, 11.76, 24.57], [-9.75, 9.75, 24.69], [-0.0, 7.79, 6.81], [-1.94, 5.85, 7.01], [-3.89, 3.9, 8.72], [-0.0, 5.84, 8.76], [-1.95, 7.79, 8.76], [-1.94, 5.85, 10.74], [-0.0, 7.79, 10.73], [-3.9, 5.84, 12.67], [-1.95, 3.9, 12.67], [-3.9, 3.9, 12.7], [-1.95, 5.84, 14.47], [-3.9, 3.9, 14.65], [-1.95, 5.84, 16.94], [-3.9, 3.9, 17.13], [-1.95, 5.84, 18.9], [-1.95, 7.79, 18.93], [-0.0, 5.84, 18.93], [0.02, 7.76, 20.88], [-1.99, 5.89, 20.92], [-1.96, 3.89, 22.78], [-3.9, 5.84, 22.96], [-1.94, 5.8, 22.86], [0.07, 7.65, 24.65], [-1.81, 5.62, 24.9], [-3.9, 7.79, 6.81], [-5.84, 5.85, 7.01], [-3.89, 7.79, 8.72], [-3.9, 5.84, 8.76], [-5.85, 7.79, 8.76], [-5.84, 5.85, 10.74], [-3.9, 7.79, 10.73], [-3.9, 9.74, 12.67], [-1.95, 7.79, 12.67], [-3.9, 7.79, 12.7], [-1.95, 9.74, 14.47], [-3.9, 7.79, 14.65], [-1.95, 9.74, 16.94], [-3.9, 7.79, 17.13], [-1.95, 9.74, 18.9], [-5.84, 7.79, 18.93], [-3.9, 5.84, 18.93], [-3.89, 7.79, 20.88], [-1.93, 9.72, 20.94], [-1.95, 7.78, 22.99], [-3.9, 9.76, 22.9], [-5.85, 5.85, 22.84], [-3.94, 7.86, 24.62], [-5.93, 5.95, 24.85], [3.89, 3.89, 6.81], [-9.73, 13.64, 7.01], [-11.68, 11.69, 8.72], [-7.79, 13.63, 8.76], [1.95, 3.89, 8.76], [-9.74, 13.64, 10.74], [3.89, 3.89, 10.73], [0.0, 1.95, 12.67], [-9.74, 11.69, 12.67], [0.0, 0.0, 12.7], [1.95, 1.95, 14.47], [0.0, 0.0, 14.65], [1.95, 1.95, 16.94], [0.0, 0.0, 17.13], [1.95, 1.95, 18.9], [1.95, 3.9, 18.93], [-7.79, 13.64, 18.93], [0.0, 0.01, 20.85], [1.94, 1.95, 20.89], [-9.74, 11.71, 22.82], [0.03, 1.95, 22.86], [1.96, 1.96, 22.77], [-11.66, 11.7, 24.7], [-9.67, 13.64, 24.87], [-0.0, 3.89, 6.81], [-1.94, 1.95, 7.01], [0.01, 3.9, 8.72], [-0.0, 1.95, 8.76], [-1.95, 3.89, 8.76], [-1.94, 1.95, 10.74], [-0.0, 3.89, 10.73], [0.0, 5.84, 12.67], [1.95, 3.9, 12.67], [0.0, 3.9, 12.7], [1.95, 5.84, 14.47], [0.0, 3.9, 14.65], [1.95, 5.84, 16.94], [0.0, 3.9, 17.13], [1.95, 5.84, 18.9], [-1.95, 3.9, 18.93], [-0.0, 1.95, 18.93], [-0.0, 3.9, 20.86], [1.96, 5.83, 20.86], [1.97, 3.88, 22.83], [-0.01, 5.83, 22.8], [-1.93, 1.93, 22.87], [0.08, 3.84, 24.64], [1.93, 5.83, 24.71], [-1.09, 1.53, 41.19], [0.37, 5.92, 39.86], [-1.56, 3.98, 39.88], [-2.06, 6.41, 38.57], [-2.55, 3.01, 37.38], [1.84, 4.47, 36.03], [-0.11, 2.52, 36.03], [-0.6, 4.95, 34.64], [-1.09, 1.55, 33.52], [0.38, 5.89, 32.16], [-1.6, 4.01, 32.08], [-2.02, 6.46, 30.61], [-2.46, 2.82, 29.65], [2.07, 4.43, 28.12], [-0.26, 2.86, 27.96], [-1.74, 5.21, 27.09], [-4.01, 4.45, 41.19], [-2.55, 8.84, 39.86], [-4.48, 6.9, 39.88], [-4.98, 9.33, 38.57], [-5.47, 5.93, 37.38], [-1.09, 7.39, 36.03], [-3.03, 5.44, 36.03], [-3.52, 7.88, 34.64], [-4.01, 4.47, 33.52], [-2.53, 8.83, 32.18], [-4.47, 6.92, 32.3], [-4.97, 9.32, 30.87], [-5.08, 5.77, 29.91], [-0.57, 7.52, 28.1], [-3.38, 7.28, 27.71], [-5.62, 5.78, 26.89], [-6.94, 7.37, 41.19], [-5.47, 11.76, 39.86], [-7.41, 9.83, 39.88], [-7.9, 12.25, 38.57], [-8.39, 8.85, 37.38], [-4.01, 10.31, 36.03], [-5.96, 8.37, 36.03], [-6.44, 10.8, 34.64], [-6.93, 7.39, 33.52], [-5.52, 11.8, 32.13], [-7.45, 9.83, 32.1], [-7.94, 12.23, 30.6], [-8.45, 8.78, 29.56], [-3.97, 10.09, 28.37], [-5.94, 8.11, 28.51], [-6.29, 10.35, 27.05], [-9.86, 10.3, 41.19], [-8.4, 14.68, 39.86], [-10.33, 12.75, 39.88], [0.87, 3.49, 38.57], [-11.31, 11.77, 37.38], [-6.93, 13.24, 36.03], [-8.88, 11.29, 36.03], [-9.37, 13.72, 34.64], [-9.85, 10.31, 33.52], [-8.39, 14.67, 32.08], [-10.36, 12.76, 32.09], [0.85, 3.51, 30.63], [-11.2, 11.68, 29.52], [-6.94, 13.06, 27.96], [-8.9, 11.08, 27.91], [-9.56, 13.61, 27.03]], "relaxed_positions_A": [[-3.9, 11.68, 6.81], [-5.84, 9.74, 7.01], [-7.79, 7.79, 8.72], [-3.9, 9.74, 8.76], [-5.85, 11.69, 8.76], [-5.84, 9.74, 10.74], [-3.9, 11.69, 10.73], [-7.79, 9.74, 12.67], [-5.84, 7.79, 12.67], [-7.79, 7.79, 12.7], [-5.84, 9.74, 14.47], [-7.79, 7.79, 14.65], [-5.84, 9.74, 16.94], [-7.79, 7.79, 17.13], [-5.84, 9.74, 18.9], [-5.84, 11.69, 18.93], [-3.9, 9.74, 18.93], [-7.81, 7.82, 20.88], [-5.83, 9.73, 20.85], [-5.82, 7.77, 22.79], [-7.79, 9.74, 22.79], [-5.85, 9.76, 22.86], [-7.83, 7.86, 24.73], [-5.85, 9.7, 24.74], [-7.8, 11.68, 6.81], [-9.73, 9.74, 7.01], [-7.79, 11.69, 8.72], [-7.79, 9.74, 8.76], [-9.74, 11.69, 8.76], [-9.74, 9.74, 10.74], [-7.79, 11.69, 10.73], [-7.79, 13.64, 12.67], [-5.84, 11.69, 12.67], [-7.79, 11.69, 12.7], [-9.74, 9.74, 14.47], [-7.79, 11.69, 14.65], [-5.84, 13.64, 16.94], [-7.79, 11.69, 17.13], [-9.74, 9.74, 18.9], [-9.74, 11.69, 18.93], [-7.79, 9.74, 18.93], [-7.77, 11.67, 20.86], [-9.75, 9.75, 20.85], [-5.84, 11.68, 22.8], [-7.8, 13.63, 22.81], [-9.74, 9.75, 22.88], [-7.82, 11.72, 24.62], [-9.74, 9.73, 24.71], [-0.0, 7.79, 6.81], [-1.94, 5.85, 7.01], [-3.89, 3.9, 8.72], [-0.0, 5.84, 8.76], [-1.95, 7.79, 8.76], [-1.94, 5.85, 10.74], [-0.0, 7.79, 10.73], [-3.9, 5.84, 12.67], [-1.95, 3.9, 12.67], [-3.9, 3.9, 12.7], [-1.95, 5.84, 14.47], [-3.9, 3.9, 14.65], [-1.95, 5.84, 16.94], [-3.9, 3.9, 17.13], [-1.95, 5.84, 18.9], [-1.95, 7.79, 18.93], [0.0, 5.84, 18.93], [0.02, 7.76, 20.89], [-2.0, 5.87, 20.91], [-1.95, 3.88, 22.8], [-3.88, 5.82, 22.98], [-1.93, 5.81, 22.85], [0.07, 7.63, 24.67], [-1.75, 5.68, 24.89], [-3.9, 7.79, 6.81], [-5.84, 5.85, 7.01], [-3.89, 7.79, 8.72], [-3.9, 5.84, 8.76], [-5.85, 7.79, 8.76], [-5.84, 5.85, 10.74], [-3.9, 7.79, 10.73], [-3.9, 9.74, 12.67], [-1.95, 7.79, 12.67], [-3.9, 7.79, 12.7], [-1.95, 9.74, 14.47], [-3.9, 7.79, 14.65], [-1.95, 9.74, 16.94], [-3.9, 7.79, 17.13], [-1.95, 9.74, 18.9], [-5.84, 7.79, 18.93], [-3.9, 5.84, 18.93], [-3.91, 7.81, 20.87], [-1.89, 9.68, 20.91], [-1.94, 7.77, 22.96], [-3.88, 9.74, 22.8], [-5.84, 5.85, 22.82], [-3.94, 7.87, 24.59], [-5.97, 5.96, 24.84], [3.89, 3.89, 6.81], [-9.73, 13.64, 7.01], [-11.68, 11.69, 8.72], [-7.79, 13.63, 8.76], [1.95, 3.89, 8.76], [-9.74, 13.64, 10.74], [3.89, 3.89, 10.73], [0.0, 1.95, 12.67], [-9.74, 11.69, 12.67], [0.0, 0.0, 12.7], [1.95, 1.95, 14.47], [0.0, 0.0, 14.65], [1.95, 1.95, 16.94], [0.0, 0.0, 17.13], [1.95, 1.95, 18.9], [1.95, 3.9, 18.93], [-7.79, 13.64, 18.93], [0.01, -0.01, 20.87], [1.94, 1.94, 20.88], [-9.74, 11.71, 22.84], [0.03, 1.94, 22.87], [1.97, 1.94, 22.78], [-11.66, 11.69, 24.73], [-9.66, 13.65, 24.88], [-0.0, 3.89, 6.81], [-1.94, 1.95, 7.01], [0.01, 3.9, 8.72], [-0.0, 1.95, 8.76], [-1.95, 3.89, 8.76], [-1.94, 1.95, 10.74], [-0.0, 3.89, 10.73], [0.0, 5.84, 12.67], [1.95, 3.9, 12.67], [0.0, 3.9, 12.7], [1.95, 5.84, 14.47], [0.0, 3.9, 14.65], [1.95, 5.84, 16.94], [0.0, 3.9, 17.13], [1.95, 5.84, 18.9], [-1.95, 3.9, 18.93], [0.0, 1.95, 18.93], [0.0, 3.9, 20.87], [1.98, 5.83, 20.84], [1.97, 3.87, 22.81], [-0.0, 5.82, 22.77], [-1.92, 1.92, 22.88], [0.07, 3.84, 24.64], [1.9, 5.81, 24.71], [-1.1, 1.54, 41.24], [0.37, 5.92, 39.92], [-1.57, 3.99, 39.93], [-2.06, 6.42, 38.62], [-2.55, 3.01, 37.43], [1.83, 4.48, 36.09], [-0.12, 2.53, 36.09], [-0.6, 4.96, 34.69], [-1.09, 1.55, 33.57], [0.38, 5.87, 32.19], [-1.62, 4.01, 32.11], [-2.06, 6.43, 30.68], [-2.51, 2.83, 29.67], [2.05, 4.49, 28.15], [-0.37, 3.0, 27.88], [-1.82, 5.26, 27.09], [-4.02, 4.46, 41.24], [-2.55, 8.84, 39.92], [-4.49, 6.91, 39.93], [-4.98, 9.34, 38.62], [-5.47, 5.93, 37.43], [-1.09, 7.4, 36.09], [-3.04, 5.45, 36.09], [-3.52, 7.88, 34.69], [-4.01, 4.47, 33.57], [-2.49, 8.8, 32.2], [-4.5, 6.95, 32.35], [-4.9, 9.39, 30.93], [-5.09, 5.82, 29.94], [-0.78, 7.49, 28.3], [-3.47, 7.38, 27.6], [-5.6, 5.81, 26.89], [-6.94, 7.38, 41.24], [-5.48, 11.77, 39.92], [-7.41, 9.83, 39.93], [-7.9, 12.26, 38.62], [-8.39, 8.86, 37.43], [-4.01, 10.32, 36.09], [-5.96, 8.37, 36.09], [-6.45, 10.8, 34.69], [-6.93, 7.4, 33.57], [-5.52, 11.82, 32.18], [-7.41, 9.8, 32.16], [-7.97, 12.22, 30.75], [-8.48, 8.83, 29.59], [-3.93, 10.15, 28.39], [-5.95, 8.21, 28.64], [-6.38, 10.56, 27.33], [-9.86, 10.3, 41.24], [-8.4, 14.69, 39.92], [-10.33, 12.75, 39.93], [0.86, 3.49, 38.62], [-11.31, 11.78, 37.43], [-6.93, 13.24, 36.09], [-8.88, 11.29, 36.09], [-9.37, 13.73, 34.69], [-9.86, 10.32, 33.57], [-8.42, 14.69, 32.14], [-10.37, 12.77, 32.19], [0.82, 3.48, 30.63], [-11.31, 11.79, 29.66], [-7.05, 13.22, 28.21], [-8.99, 11.22, 28.14], [-9.66, 13.66, 27.07]], "largest_force_eV_per_A": 0.064}, "notes_on_the_results": {"warnings": ["The Fermi level has reached r²SCAN's own conduction band, whose carriers hold it back, so the barriers are less sure. The edges are read just behind the relaxed atoms.", "The interface has rearranged, moving an atom of Sn in AuSn by 2.6 Å. The work includes that, and another search could end elsewhere."]}, "run_times": ["structure search with the learned potential PET-MAD and D3 (208 atoms): 610 s on 16 vCPUs (AMD EPYC).", "r²SCAN+rVV10 potentials and edges of a bulk crystal in our DFT code (12 atoms): 9 s on 16 vCPUs (AMD EPYC).", "HSE06 band edges of a bulk crystal in our DFT code (12 atoms): 14 s on 16 vCPUs (AMD EPYC).", "r²SCAN+rVV10 relaxation of a slab in our DFT code, 3 runs (64 to 208 atoms): 77 to 1,365 s each on 16 vCPUs (AMD EPYC, Intel Xeon).", "r²SCAN+rVV10 single point of a slab in our DFT code (208 atoms): 392 s on 60 vCPUs (AMD EPYC).", "r²SCAN+rVV10 single point of a slab in our DFT code, 2 runs (64 to 144 atoms): 36 to 128 s each on 16 vCPUs (AMD EPYC)."]}